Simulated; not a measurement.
{"material": "amorphous Si₉₃Ta₇ oxide", "family": "silicate, aluminate and oxynitride glasses", "design": {"Al": 0, "Mg": 0, "Sr": 0, "La": 0, "Y": 0, "Sc": 0, "Ta": 7, "Ti": 0, "nitrogen": 0}, "nominal_atomic_percent": {"Si": 30.64, "Ta": 2.31, "O": 67.05}, "method": "One small cell of this glass, which a learned potential quenched from the melt. r²SCAN in the DFT code relaxed the atoms without spin, in a cell whose volume the potential had set, and HSE06 was run on the result. A gap lies between a cell's highest filled and lowest empty levels at Γ, so tail and defect states count. The formation energy is from the elements' crystals and O₂ and N₂ molecules, with no correction. The quench is many orders of magnitude faster than any real melt's, and the glass has no hydrogen or pores, so a deposited film may be denser or lighter. This composition may crystallise or unmix when it is really melted.", "check_against_measurements": "None of these values has been checked against measurements.", "atoms_in_the_cell": {"O": 55, "Si": 25, "Ta": 2}, "shows_crystalline_order": false, "formation_energy_ev_per_atom": -2.922, "r2scan_gap_ev": 4.211, "hse06_gap_ev": 5.419, "relaxation": {"converged": true, "steps": 10, "energy_change_ev": -0.078, "largest_force_left_ev_per_angstrom": 0.028}, "structure_from_the_learned_potential": {"cubic_cell_side_angstrom": 10.783, "positions_angstrom": {"O": [[9.85, 6.626, 4.821], [3.153, 0.349, 5.483], [1.938, 2.688, 5.33], [3.77, 6.386, 3.362], [9.768, 2.448, 9.071], [1.625, 2.981, 9.581], [6.249, 9.471, 4.794], [4.49, 7.483, 10.002], [7.425, 1.054, 4.659], [9.172, 8.683, 0.871], [5.554, 0.486, 2.827], [2.82, 7.784, 1.526], [1.896, 8.912, 6.302], [9.294, 6.364, 7.367], [7.492, 7.45, 5.585], [10.055, 6.84, 9.886], [9.508, 0.224, 7.65], [1.287, 7.269, 3.661], [2.624, 4.087, 7.427], [2.919, 9.021, 8.672], [1.417, 0.694, 3.579], [7.44, 1.275, 8.571], [10.115, 0.318, 1.877], [6.322, 4.215, 10.526], [0.057, 5.092, 2.888], [8.094, 0.09, 0.135], [3.816, 4.621, 5.254], [6.076, 5.222, 4.078], [6.225, 2.932, 2.873], [3.05, 5.322, 9.714], [1.114, 7.013, 7.971], [7.541, 6.744, 10.699], [4.25, 3.061, 9.347], [7.84, 10.045, 2.704], [0.382, 9.382, 8.535], [1.223, 5.187, 5.337], [4.505, 9.2, 6.55], [8.191, 3.659, 4.289], [4.984, 7.028, 5.534], [9.567, 8.738, 6.522], [8.618, 8.809, 9.077], [3.288, 8.915, 4.052], [6.228, 8.063, 7.604], [7.579, 5.002, 1.961], [8.778, 2.408, 6.509], [9.898, 1.726, 4.125], [4.386, 2.698, 1.204], [10.585, 4.115, 0.323], [3.708, 2.107, 3.579], [6.09, 1.615, 10.672], [0.718, 2.681, 2.17], [5.843, 10.106, 9.51], [5.233, 5.935, 1.165], [2.156, 4.999, 1.331], [0.046, 4.716, 8.552]], "Si": [[0.1, 1.362, 2.891], [8.822, 10.191, 1.421], [2.543, 1.454, 4.475], [7.05, 4.231, 3.302], [0.734, 4.242, 1.671], [6.917, 0.509, 9.896], [10.514, 6.272, 8.433], [6.74, 5.513, 0.659], [3.22, 9.524, 5.572], [0.081, 3.518, 9.619], [9.007, 7.277, 6.036], [5.252, 2.966, 10.619], [2.381, 4.159, 5.841], [4.956, 2.004, 2.589], [2.876, 3.865, 8.996], [2.763, 7.654, 3.172], [6.753, 10.63, 3.774], [1.6, 8.567, 7.866], [8.888, 1.662, 7.947], [8.804, 7.762, 10.352], [0.405, 6.01, 4.183], [4.676, 5.796, 4.576], [9.648, 9.455, 7.97], [8.566, 2.195, 4.904], [6.044, 8.223, 5.922]], "Ta": [[3.503, 6.273, 0.541], [4.838, 8.746, 8.683]]}}, "structure_relaxed_by_dft": {"cubic_cell_side_angstrom": 10.783, "positions_angstrom": {"O": [[9.849, 6.634, 4.818], [3.162, 0.342, 5.466], [1.971, 2.688, 5.376], [3.759, 6.392, 3.337], [9.797, 2.416, 9.102], [1.639, 3.044, 9.573], [6.252, 9.478, 4.8], [4.57, 7.454, 10.063], [7.424, 1.064, 4.691], [9.157, 8.69, 0.872], [5.562, 0.509, 2.852], [2.816, 7.79, 1.519], [1.896, 8.906, 6.286], [9.24, 6.366, 7.359], [7.468, 7.426, 5.558], [10.054, 6.841, 9.859], [9.597, 0.222, 7.651], [1.28, 7.279, 3.643], [2.633, 4.191, 7.431], [2.931, 8.852, 8.647], [1.38, 0.707, 3.617], [7.491, 1.228, 8.56], [10.112, 0.323, 1.862], [6.415, 4.155, 10.567], [0.056, 5.086, 2.881], [8.033, 0.108, 0.178], [3.837, 4.613, 5.226], [6.092, 5.296, 4.061], [6.201, 2.962, 2.947], [2.937, 5.444, 9.728], [1.065, 6.955, 7.861], [7.567, 6.719, 10.721], [4.246, 3.231, 9.382], [7.859, 10.065, 2.736], [0.39, 9.301, 8.534], [1.248, 5.193, 5.298], [4.512, 9.208, 6.561], [8.174, 3.689, 4.352], [4.934, 7.051, 5.518], [9.522, 8.739, 6.513], [8.621, 8.825, 9.08], [3.29, 8.914, 4.054], [6.205, 8.0, 7.6], [7.612, 4.997, 1.992], [8.818, 2.399, 6.525], [9.863, 1.769, 4.083], [4.425, 2.711, 1.211], [10.61, 4.145, 0.316], [3.664, 2.114, 3.552], [5.984, 1.57, 10.553], [0.728, 2.673, 2.155], [5.858, 10.065, 9.473], [5.24, 5.849, 1.171], [2.201, 4.975, 1.377], [10.771, 4.691, 8.523]], "Si": [[0.086, 1.366, 2.886], [8.808, 10.197, 1.432], [2.533, 1.457, 4.487], [7.055, 4.254, 3.337], [0.749, 4.234, 1.675], [6.904, 0.485, 9.869], [10.479, 6.247, 8.394], [6.781, 5.477, 0.676], [3.225, 9.52, 5.579], [0.082, 3.524, 9.616], [8.98, 7.275, 6.028], [5.262, 2.977, 10.614], [2.4, 4.182, 5.835], [4.953, 2.018, 2.609], [2.854, 3.977, 9.007], [2.76, 7.668, 3.168], [6.759, 10.646, 3.795], [1.592, 8.497, 7.828], [8.937, 1.639, 7.954], [8.815, 7.766, 10.349], [0.404, 6.019, 4.169], [4.672, 5.813, 4.554], [9.668, 9.447, 7.961], [8.558, 2.208, 4.923], [6.027, 8.214, 5.911]], "Ta": [[3.51, 6.26, 0.585], [4.847, 8.681, 8.695]]}}, "run_times": ["a learned potential's quench at 7 K/ps in LAMMPS, 4 melts to a run, 4 runs (400 to 401 atoms): 4,148 to 4,281 s each on 4 vCPUs (AMD EPYC).", "a learned potential's quench of 6 small cells in LAMMPS (79 atoms): 179 s on 4 vCPUs (AMD EPYC).", "r²SCAN relaxation, 6 runs (79 to 82 atoms): 23 to 36 s each on 16 vCPUs (AMD EPYC, Intel Xeon).", "r²SCAN single point, 6 runs (79 to 82 atoms): 5 to 17 s each on 16 vCPUs (AMD EPYC, Intel Xeon).", "HSE06 single point, 6 runs (79 to 82 atoms): 15 to 27 s each on 16 vCPUs (AMD EPYC, Intel Xeon)."]}